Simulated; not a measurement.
{"step": "CH2CCHC(CH2)OH* → CH2CCHC(CH2)O* + H*", "face": "Mo(111)", "method": "r²SCAN+rVV10 single points in two plane-wave PAW programs, our DFT code and VASP 6.6.1 (at 600 eV, mostly on its GW or hard potentials, with real-space projectors and from a rough start in RPBE), on a saddle and the minima on its two sides, as rev-vdW-DF2 made them from a learned potential's path. They share the slab of 84 atoms, the k-mesh and the smearing. Both values are without spin, so that they can be compared. rev-vdW-DF2 found no moment at the saddle, though r²SCAN may have a lower, magnetic state. The minima needn't be the lowest states of the reactants and products, and a star marks what is adsorbed. This tests the programs, and says nothing of the functional's own error.", "bonded": {"before": "C to 2 Mo (×3); C to 1 Mo (×2); O to 1 Mo", "top": "C to 2 Mo (×3); C to 1 Mo (×2); O to 1 Mo", "after": "C to 2 Mo (×3); C to 1 Mo (×2); O to 1 Mo; H to 2 Mo"}, "top_above_the_minimum_before_it_eV": {"our DFT code": 0.17, "VASP": 0.169, "difference": "0.001 eV, 0.6% of their mean size"}, "top_above_the_minimum_after_it_eV": {"our DFT code": 1.361, "VASP": 1.361, "difference": "0.000 eV, 0.0% of their mean size"}, "run_times": ["r²SCAN+rVV10 single point on a slab in our DFT code, with a search for lower electronic states, 3 runs (96 atoms): 227 to 290 s each on 16 vCPUs (AMD EPYC)."]}